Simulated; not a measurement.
{"property": "local vibrational modes of a defect", "host": "β-Si₃N₄", "formula": "Si3N4", "defect": "a vacancy of N paired with an interstitial H", "symbol": "v_N–H_i", "charge": "-3", "space_group_of_the_host": "P6_3/m", "series": ["Local modes of an interstitial H paired with another defect, in β-Si₃N₄", "Local modes of v_N–H_i in β-Si₃N₄, by charge", "Local modes of v_N–H_i(-3) across hosts"], "method": "Every value is calculated by DFT, and not measured, in the plane-wave PAW program VASP 6.6.1, and is in the meta-GGA r²SCAN unless it's under another method's name. The cell has 84 sites, on the lattice of r²SCAN in our DFT code, with one mean-value k-point, a cutoff of 500 eV and the PAW files H_GW, N_GW_new and Si. Its charge has a uniform background, and its forces no correction for that. Each run began with a rough one in PBEsol, from neutral atoms, whose mismatch in charge can set off a BRMIX warning there. The form and spin that it starts from were the lowest at this charge in HSE06, in a search of many sites, shapes and spins in our DFT code, on an earlier build, in which this charge is stable for some Fermi levels. That leaves out states whose carrier spreads into the host's bands. Such a search misses a lower form in about 4% of cases. r²SCAN relaxed that start, and moved the light atom (H#1) by ±0.02 Å along three axes. The other force constants began as the perfect supercell's in r²SCAN, with guessed springs for new bonds. Those that a local mode needs were then calculated, by further moves along it, until at least 95% of it lay along calculated moves. That analysis is by our own code. To compare methods, the screened hybrid HSE06 and the GGAs PBEsol and RPBE were each set to relax the defect in that cell, and to move it there along the highest of those modes, up to three (only the highest of a degenerate set), allowing for a small change in their shape. All keep that one lattice. Each method's own would change its values. A stretch's anharmonic levels solve Schrödinger's equation on r²SCAN's curve along that mode alone. That leaves out its coupling to bends, rotation and the neighbours' own motion, which matters most for H between two atoms or in a strong hydrogen bond. There is no dispersion term, spin–orbit coupling, temperature or zero-point expansion of the lattice.", "lab_check": "For modes of H, r²SCAN passed a check against 43 measured lines, mostly stretches, in Si, Ge, III–V and II–VI compounds and oxides. Taking the anharmonic fundamental where one is given, it was 3.3% off on average and 12% at worst, and its changes between defects in one host were 15% off, with the right sign in all 61 that were over 3%. Ten of those stretches have only a harmonic value, which was 5% too high on average. With the same anharmonic shifts, HSE06 was about 4% off (mostly too high), PBEsol 6% (mostly too low) and RPBE 3%. Over both H and heavier atoms, 45 isotope shifts were 4.6% off. Most of the measured lines were read in abstracts, reviews and tables, and no mode in a gap of the host's bands was among them.", "known_error": "In 95 defects in oxides, nitrides and other crystals with wide gaps, a cell of about twice this size changed local modes by 0.5% on average and 2.6% at most, but for one that relaxed otherwise. A 2×2×2 k-mesh changed those of about 120 defects by 0.2% on average and 3% at most. Harder PAW files at 950 eV changed 115 defects' modes by 0.5% on average and 7% at most. Moving every atom changed three defects' by at most 0.2%. A mode near a band's edge can count as local in one cell and not in another, and one can be missed if it's weakly localised, above all in a gap, or if it lies mostly on a displaced neighbour. Under 1,000 cm⁻¹ HSE06's values, which come from its forces, are now and then rough. ", "definitions": "A local mode here lies outside the perfect crystal's phonon bands (over 1% above their top, or in a gap and 2.5% clear of them), and has at least 30% of its kinetic energy on the light atoms and their neighbours. The defect's other atoms may have modes of their own, which are given apart, and only where they were calculated and lie over 2% above the bands. The point group is that of the atoms within about 3 Å of the defect, to 0.05 Å. Modes that it makes degenerate are given as one, at their mean, since the cell's shape and its k-points can split them, and can lower the point group too. Wavenumbers are harmonic unless they're called anharmonic, and are for each element's commonest isotope. Whether a mode shows in infrared absorption or Raman scattering isn't calculated. A light atom's force constants and own wavenumbers are with every other atom held, along its three principal axes, and aren't lines of a spectrum. Its quartiles are those of the wavenumbers among which its kinetic energy along that axis is shared once all atoms move. Inside the host's bands these are rough, since they rest mostly on the perfect crystal's force constants, and are no sharp lines. A small v is a vacancy.", "notes": ["In the search this charge was stable over less than 0.15 eV of Fermi levels in HSE06, so it may not occur in equilibrium.", "PBEsol has no value for a mode that may mix strongly with others in that method, or that it found unstable."], "structure_in_r²SCAN": {"shape": "One H lies between the sites, with 1 Si at 1.56 Å. A 3-fold site of N is empty, 1.66 Å from the H. Of the host's other atoms, these have drawn together: Si–Si from 3.05 to 2.37 Å and Si–Si from 3.05 to 2.37 Å.", "point_group": "Cs", "atoms_Å": {"H#1": "0.000 0.000 0.000", "Si#2": "0.062 -1.563 0.008", "N#3": "-3.472 -1.515 1.487"}, "largest_force_left_eV/Å": 0.007}, "electrons_in_r²SCAN": {"net_spin_μB": 1, "moments_in_the_atoms'_spheres_μB": {"Si#2": 0.12}, "least_gap_within_one_spin_at_the_k_point_eV": 2.04, "energies_of_other_net_spins_above_it_unrelaxed_eV": {"3 μB": 3.06}}, "top_of_the_host's_phonon_bands_in_r²SCAN": "1121 cm⁻¹, from the force constants of a perfect cell of 168 sites. Those lack the long-range field of the longest longitudinal optical waves, which may lie higher, or in a gap. Without that field a gap among the optical bands can also close, and a mode in it then isn't listed.", "local_modes": [{"r²SCAN_wavenumber_cm⁻¹": 1769, "degeneracy": 1, "lies": "58% above the host's phonon bands", "motion": "It mainly stretches Si#2–H#1.", "shares_of_its_kinetic_energy": {"H#1": 0.97, "Si#2": 0.02}, "moves_for_a_longest_of_1": {"H#1": "-0.01 1.00 -0.01"}, "changes_of_bonds_with_those_moves": {"H#1–Si#2": 1.03}, "direction_of_H#1's_move": "90° from the c axis", "isotopes_in_r²SCAN": [{"change": "D in place of H at H#1", "wavenumber_cm⁻¹": 1269, "shift_cm⁻¹": -499.7, "ratio_of_H's_to_D's": 1.394}, {"change": "³⁰Si in place of ²⁸Si at Si#2", "wavenumber_cm⁻¹": 1767, "shift_cm⁻¹": -1.3}], "anharmonic_in_r²SCAN": {"fundamental_cm⁻¹": 1705, "change_from_the_harmonic_%": -3.6, "first_overtone_cm⁻¹": 3352, "fundamental_with_D_cm⁻¹": 1236, "ratio_of_H's_to_D's": 1.38, "change_in_Si#2–H#1_in_Å_and_energy_in_eV": ["-0.355 1.309", "-0.178 0.238", "0.000 0.000", "0.178 0.137", "0.355 0.436", "0.533 0.804"], "notes": ["Of the terms that are left out, the neighbours' giving way to its mean pull would by itself lower it by roughly 1%."]}, "by_method_cm⁻¹": {"r²SCAN": 1769, "HSE06": 1768, "PBEsol": 1642, "RPBE": 1699}, "methods'_range_as_%_of_their_mean": 7.3}, {"r²SCAN_wavenumber_cm⁻¹": 790, "degeneracy": 1, "lies": "in the gap between the host's phonon bands, from 735 to 854 cm⁻¹", "motion": "H#1 moves across its bond to Si#2: a bend, or wag.", "shares_of_its_kinetic_energy": {"H#1": 0.47, "N#3": 0.12}, "moves_for_a_longest_of_1": {"H#1": "-0.04 0.01 1.00", "N#3": "-0.13 -0.03 -0.01"}, "direction_of_H#1's_move": "3° from the c axis", "isotopes_in_r²SCAN": [{"change": "D in place of H at H#1", "no_value": "It then mixes with other modes, or no longer counts as local."}, {"change": "¹⁵N in place of ¹⁴N at N#3", "wavenumber_cm⁻¹": 785, "shift_cm⁻¹": -4.1}], "by_method_cm⁻¹": {"r²SCAN": 790, "HSE06": 796, "RPBE": 772}, "methods'_range_as_%_of_their_mean": 3.1}], "light_atoms_in_r²SCAN": [{"atom": "H#1", "neighbours_Å": {"Si#2": 1.564}, "principal_axes": [{"axis": "0.01 -1.00 0.01", "force_constant_eV/Å²": 11.3, "own_wavenumber_cm⁻¹": 1746, "quartiles_cm⁻¹": [1770, 1770, 1770]}, {"axis": "-1.00 -0.01 -0.01", "force_constant_eV/Å²": 3.5, "own_wavenumber_cm⁻¹": 972, "quartiles_cm⁻¹": [970, 990, 1030]}, {"axis": "-0.01 0.01 1.00", "force_constant_eV/Å²": 2.24, "own_wavenumber_cm⁻¹": 778, "quartiles_cm⁻¹": [790, 790, 820]}], "harmonic_zero_point_energy_saved_by_D_meV": 63}], "bonds_by_method_Å": {"H#1–Si#2": {"r²SCAN": 1.564, "HSE06": 1.566, "PBEsol": 1.598, "RPBE": 1.581}}, "host_crystal": {"primitive_cell_Å": ["0.0000 0.0000 -2.9061", "3.8027 -6.5865 0.0000", "-7.6055 0.0000 0.0000"], "supercell_matrices": {"84 sites": [[2, 1, 0], [2, -1, -1], [-2, 0, -1]]}}, "run_times": ["r²SCAN relaxation, force constants and local modes, in VASP, in the small cell (84 atoms): 2,932 s on 16 vCPUs (AMD EPYC).", "HSE06 relaxation and displacements, in VASP, in the small cell (84 atoms): 1,544 s on 32 vCPUs (AMD EPYC).", "PBEsol relaxation and displacements, in VASP, in the small cell (84 atoms): 557 s on 16 vCPUs (AMD EPYC).", "RPBE relaxation and displacements, in VASP, in the small cell (84 atoms): 420 s on 16 vCPUs (AMD EPYC).", "r²SCAN single point at another spin, in VASP, in the small cell (84 atoms): 91 s on 16 vCPUs (AMD EPYC)."]}